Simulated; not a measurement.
{"formula": "BaCe2Si2S8", "space_group": "Cc", "property": "band gap", "method": {"name": "HSE06, without phonons or spin–orbit coupling", "program": "dft", "known_error": "We have no test on such magnets, and in our tests on 44 magnetic insulators of 3d metals HSE06 missed the measured gap by 0.7 eV on average."}, "notes": ["The least direct gap is taken within one spin.", "Coordinates of k are in the reciprocal axes of the conventional cell.", "The remaining notes are on the crystal's structure and ground state.", "r²SCAN leaves the 4f electron of trivalent Ce at the Fermi level, which can make an insulator a metal. A partly filled 4f shell has several states in r²SCAN, and a calculation can end in one that is up to 0.1 eV per atom above the lowest.", "r²SCAN+rVV10 can choose the wrong magnetic order, or give one to a crystal that really has none."], "caution": "The crystal's structure or ground state is in some doubt; see the notes after the results.", "structure": {"cell": {"a": 15.465, "b": 9.276, "c": 10.284, "beta": 118.57}, "sites": [["Ba", "4a", 0, 0.073, 0], ["Ce", "4a", 0.1742, 0.443, 0.4846], ["Ce", "4a", 0.3293, 0.0962, 0.9871], ["Si", "4a", 0.0885, 0.2698, 0.7214], ["Si", "4a", 0.2592, 0.2376, 0.2578], ["S", "4a", 0.0057, 0.4036, 0.7873], ["S", "4a", 0.0104, 0.2727, 0.4841], ["S", "4a", 0.1076, 0.0648, 0.8182], ["S", "4a", 0.1197, 0.3325, 0.1823], ["S", "4a", 0.235, 0.3482, 0.7934], ["S", "4a", 0.2614, 0.0221, 0.1911], ["S", "4a", 0.3274, 0.2358, 0.4947], ["S", "4a", 0.3332, 0.3625, 0.1655]], "relaxed_in": "r²SCAN+rVV10", "starting_structure": "a guess, made by putting other elements into another crystal's structure, and relaxing or resizing it with learned potentials"}, "values": {"band_gap_eV": 3.76, "gap_type": "indirect", "valence_top_at": "zone-boundary point k = (0.5, 0.5, 0)", "conduction_bottom_at": "zone-boundary point k = (0.5, 0.5, −0.5)", "least_direct_gap_eV": 3.8, "least_direct_gap_at": "zone-boundary point k = (0.5, 0.5, −0.5)"}, "ground_state": {"method": "r²SCAN+rVV10", "program": "dft", "energy_above_hull_meV_per_atom": 0, "band_gap_eV": 0.99, "magnetic_order": "ferromagnetic", "kind_of_order_is_decided_in_this_method": false}, "notes_on_the_results": {"notes": ["Both edges belong to the majority spin.", "The remaining notes are on the crystal's structure and ground state.", "The magnetic order is undecided, since the lowest states are too close to rank with confidence."]}, "run_times": {"this_property": ["HSE06 single point with band energies (26 atoms, 16 k-points, bands at 3 k-points, spin-polarised): 27 min on 32 vCPUs (Intel Xeon)."]}}